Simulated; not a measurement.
{"material": "P6₃/mmc PtSn(10-11) on F-43m SiC(110)", "family": "metals on semiconductors and insulators", "design": {"substrate": "SiC", "film": "PtSn", "fit": 1}, "method": "One abrupt interface between two stoichiometric slabs in vacuum, at 0 K, with the film strained to the substrate. Indices are on the axes of each space group's standard setting. Each crystal was relaxed beforehand in r²SCAN+rVV10 in VASP. The learned potential PET-MAD ranked its faces and endings, and with D3 chose the arrangement, and but for magnetic metals and some other magnets set the film's thinning and inner displacements and each slab's far face, which DFT holds as they are. r²SCAN+rVV10 in our DFT code (PAW, 480 eV, dipole correction) relaxed up to 6 Å on each side of the interface, and the same atoms of each slab alone, for up to three pairs of endings. The values are those of the pair with the highest work of separation less the cost of its two cuts, which is the potential's less what the bare slabs gain in DFT. Band edges are those of the unstrained bulk crystals in HSE06, plus any spin–orbit shift from r²SCAN in VASP, lined up by the atoms' potentials in each slab's middle, and followed to the interface along any field there.", "check_against_measurements": {"summary": "The barriers were compared with published measurements on 249 pairs, whatever face was measured and with a pair's two barriers related by its measured gap, and were 0.45 eV off for electrons and 0.53 for holes (root mean square), with the largest misses on wide gaps. Their differences between two substrates under one metal beat predicting none, though for electrons only narrowly without the gaps of over 5 eV, but those between two metals on one substrate didn't: they were 0.44 eV off against 0.38, though 70% of those measured at 0.2 eV or more had the right sign. The works were compared with those of 62 pairs, mostly from liquid drops on ceramics or glass and then raised by 28% (the median by which the solid metals' calculated surface energies exceed their liquids' measured surface tensions), and were 0.76 J/m² too high on average, most of all on nitrides, SiC and diamond, and their differences were worse than predicting none (1.04 against 0.54 J/m²). The dipole is unchecked. Where two metals' barriers were calculated to differ by 0.65 eV or more, the measured difference was typically a third of that, so a ranking of metals is the calculation's, and may not hold in real contacts. The 25 electron barriers that were calculated at 0.6 eV or less, with 1.5 eV or more for holes, were 0.5 eV too low on average. About a fifth of the library was added after this comparison: most of its magnets, ordered alloys and semimetals, every crystal of over 24 atoms, and those with Pr, Nd or a noble gas. Eleven electron barriers with those metals, seven of them Cr's, were then 0.77 eV off, or 0.43 without Cr on BN, which was 2.2 eV too low. Three more were stopped unfinished.", "properties": {"electron barrier": {"bar": "missed, with an error in a change of substrate of 0.63 eV, against a bar of 0.40 and 1.31 for predicting no change", "least_change_taken_as_resolved": "0.65 eV"}, "hole barrier": {"bar": "missed, with an error in a change of substrate of 0.80 eV, against a bar of 0.40 and 1.71 for predicting no change", "least_change_taken_as_resolved": "0.8 eV"}}, "failed": {"a barrier's change between two metals on one substrate": "an error of 0.44 eV, against a bar of 0.40 and 0.38 for predicting no change", "work of separation": "an error in a change of 1.04 J/m², against a bar of 0.45 and 0.54 for predicting no change"}}, "known_limit": "Against measurements of liquid metals on crystals with a gap, this method's works of separation did worse than predicting no change. They are those of ideal, clean faces, and can be many times the measured ones, above all on diamond, SiC and nitrides. Our DFT code often warns that a k-mesh, which is shifted off Γ, lacks the crystal's symmetry. For 107 bulk crystals with that warning, the HSE06 gaps were within 0.1 eV of VASP's. Its effect on the slabs is untested.", "warnings": ["Nothing tests how far the two crystals would react in time, or whether this interface could be grown. Other faces, endings or oxygen contents can give very different values."], "caution": "Some of these results are doubtful; see the notes after them.", "substrate": {"formula": "SiC", "space_group": "F-43m", "lattice_lengths_A": [4.35, 4.35, 4.35], "face": "(110)", "cells_in_the_ending": 1, "outer_planes_before_relaxing": "SiC, SiC at 1.5 Å", "on_the_relaxed_bare_face": "each element's outermost atom lies at a depth of 0.0 Å for C and 0.2 Å for Si", "hse06_gap_eV": 2.22, "r2scan_rvv10_gap_without_spin_orbit_coupling_eV": 1.68, "spin_orbit_coupling_included": false, "bare_ionisation_energy_eV": 6.72, "bare_electron_affinity_eV": 4.49}, "film": {"formula": "PtSn", "space_group": "P6_3/mmc", "lattice_lengths_A": [4.128, 4.128, 5.466], "face": "(10-11)", "cells_in_the_ending": 1, "outer_planes_before_relaxing": "Pt, PtSn at 1.4 Å, Sn at 1.7 Å, Pt at 3.0 Å", "on_the_relaxed_bare_face": "each element's outermost atom lies at a depth of 0.0 Å for Pt and 1.0 Å for Sn", "note": "The lattice lengths are the unstrained crystal's, and the bare levels the strained film's.", "bare_work_function_eV": 4.85}, "fit": "3 cells of PtSn(10-11) on 6 of SiC(110), with [01-1-1] along [001], in 80.3 Å² and 192 atoms; the film is strained by +3.7% and −4.2% in the plane and +0.7% along its normal", "values": {"electron_barrier_eV": 0.96, "hole_barrier_eV": 1.26, "work_of_separation_J_per_m2": 2.48, "shortest_distance_across_A": 2.15, "interface_dipole_eV": -0.6}, "standard_errors": {}, "definitions": {"electron_barrier_eV": "The substrate's conduction edge less the Fermi level.", "hole_barrier_eV": "The Fermi level less the substrate's valence edge.", "work_of_separation_J_per_m2": "The energy to part the interface into two relaxed slabs, with the film still strained.", "shortest_distance_across_A": "The shortest distance between an atom of the substrate and one of the film.", "interface_dipole_eV": "How far joining raises the film's levels against the substrate's, from where a common vacuum level puts them."}, "search": ["the learned potential PET-MAD, with D3's dispersion, relaxed 32 placings of 2 pairs of endings, and has a work of separation of 2.54 J/m² for this one", "SiC ends, before relaxing and in one cell of its face, in SiC, SiC at 1.5 Å", "PtSn ends, before relaxing and in one cell of its face, in Pt, PtSn at 1.4 Å, Sn at 1.7 Å, Pt at 3.0 Å"], "other_endings": ["in the same DFT with PtSn ending in PtSn, Sn at 0.5 Å, Pt at 1.7 Å, PtSn at 3.1 Å, which ranks 0.32 J/m² behind: electron barrier 0.64 eV, hole barrier 1.58 eV, dipole −0.60 eV and work of separation 2.17 J/m², with a bare work function of 4.54 eV for PtSn and Pt–C nearest across (its joined cell's furthest atom, of Pt, moved 1.11 Å; less sure, for states deep in a bare slab's gap)"], "bonding": "shortest distance across 2.15 Å (Pt–C, the film's atom first); contacts within 1.17 times their covalent radii and 0.7 Å of both atoms' shortest: Pt–C 3.7 per nm² at 2.15–2.23 Å, Sn–C 2.5 per nm² at 2.26–2.35 Å, Pt–Si 10.0 per nm² at 2.38–2.86 Å, Sn–Si 2.5 per nm² at 2.78–2.80 Å", "structure": {"cell_A": [[0.0, 8.701, 0.0], [-9.228, 0.0, 0.0], [0.0, 0.0, 43.2]], "symbols": "Si C Si C Si C Si C Si C Si C Si C Si C Si C Si C Si C Si C Si C Si C Si C Si C Si C Si C Si C Si C Si C Si C Si C Si C Si C Si C Si C Si C Si C Si C Si C Si C Si C Si C Si C Si C Si C Si C Si C Si C Si C Si C Si C Si C Si C Si C Si C Si C Si C Si C Si C Si C Si C Si C Si C Si C Si C Si C Si C Si C Si C Si C Si C Si C Si C Si C Si C Si C Si C Si C Si C Si C Sn Pt Sn Pt Sn Pt Sn Pt Sn Pt Sn Pt Sn Pt Sn Pt Sn Pt Sn Pt Sn Pt Sn Pt Sn Pt Sn Pt Sn Pt Sn Pt Sn Pt Sn Pt Sn Pt Sn Pt Sn Pt Sn Pt Sn Pt Sn Pt", "substrate_atoms": 144, "positions_from_the_learned_potential_A": [[-4.62, 1.95, 7.44], [-6.15, 1.13, 7.2], [-6.15, 0.0, 8.67], [-4.62, 3.29, 8.71], [-4.62, 2.17, 10.28], [-6.15, 1.08, 10.26], [-6.15, 0.0, 11.8], [-4.62, 3.27, 11.8], [-4.61, 2.18, 13.33], [-6.15, 1.09, 13.33], [-6.15, 0.0, 14.87], [-4.61, 3.26, 14.87], [-4.61, 2.18, 16.41], [-6.15, 1.09, 16.41], [-6.15, 0.0, 17.95], [-4.61, 3.26, 17.95], [-4.62, 2.17, 19.49], [-6.16, 1.09, 19.48], [-6.16, 8.68, 21.02], [-4.62, 3.27, 21.02], [-4.63, 2.15, 22.54], [-6.15, 1.07, 22.54], [-6.21, 8.65, 24.08], [-4.63, 3.2, 24.07], [-4.62, 6.3, 7.44], [-6.15, 5.48, 7.2], [-6.15, 4.35, 8.67], [-4.62, 7.64, 8.71], [-4.62, 6.52, 10.28], [-6.15, 5.43, 10.26], [-6.15, 4.35, 11.8], [-4.62, 7.62, 11.8], [-4.61, 6.53, 13.33], [-6.15, 5.44, 13.33], [-6.15, 4.35, 14.87], [-4.61, 7.61, 14.87], [-4.61, 6.53, 16.41], [-6.15, 5.44, 16.41], [-6.15, 4.35, 17.95], [-4.61, 7.61, 17.95], [-4.61, 6.52, 19.48], [-6.15, 5.44, 19.48], [-6.15, 4.36, 21.01], [-4.61, 7.61, 21.01], [-4.62, 6.53, 22.55], [-6.15, 5.44, 22.56], [-6.1, 4.32, 24.07], [-4.61, 7.65, 24.07], [-1.54, 1.95, 7.44], [-3.08, 1.13, 7.2], [-3.08, 0.0, 8.67], [-1.54, 3.29, 8.71], [-1.54, 2.17, 10.28], [-3.08, 1.08, 10.26], [-3.08, 0.0, 11.8], [-1.54, 3.27, 11.8], [-1.54, 2.18, 13.33], [-3.08, 1.09, 13.33], [-3.08, 0.0, 14.87], [-1.54, 3.26, 14.87], [-1.54, 2.18, 16.41], [-3.08, 1.09, 16.41], [-3.08, 0.0, 17.95], [-1.54, 3.26, 17.95], [-1.54, 2.18, 19.49], [-3.07, 1.09, 19.48], [-3.06, 8.69, 21.0], [-1.55, 3.28, 21.01], [-1.55, 2.23, 22.59], [-3.08, 1.13, 22.52], [-3.05, 8.62, 23.91], [-1.58, 3.35, 24.07], [-1.54, 6.3, 7.44], [-3.08, 5.48, 7.2], [-3.08, 4.35, 8.67], [-1.54, 7.64, 8.71], [-1.54, 6.52, 10.28], [-3.08, 5.43, 10.26], [-3.08, 4.35, 11.8], [-1.54, 7.62, 11.8], [-1.54, 6.53, 13.33], [-3.08, 5.44, 13.33], [-3.08, 4.35, 14.87], [-1.54, 7.61, 14.87], [-1.54, 6.53, 16.41], [-3.08, 5.44, 16.41], [-3.08, 4.35, 17.95], [-1.54, 7.61, 17.95], [-1.53, 6.52, 19.49], [-3.08, 5.44, 19.48], [-3.08, 4.35, 21.01], [-1.53, 7.59, 21.04], [-1.51, 6.47, 22.62], [-3.09, 5.44, 22.55], [-3.16, 4.33, 24.07], [-1.5, 7.72, 23.94], [-7.69, 1.95, 7.44], [-0.0, 1.13, 7.2], [-0.0, 0.0, 8.67], [-7.69, 3.29, 8.71], [-7.69, 2.17, 10.28], [-0.0, 1.08, 10.26], [-0.0, 0.0, 11.8], [-7.69, 3.27, 11.8], [-7.69, 2.18, 13.33], [0.0, 1.09, 13.33], [-9.23, 0.0, 14.87], [-7.69, 3.26, 14.87], [-7.69, 2.18, 16.41], [-9.23, 1.09, 16.41], [-9.23, 0.0, 17.95], [-7.69, 3.26, 17.95], [-7.69, 2.18, 19.49], [-9.23, 1.09, 19.46], [-0.0, 0.0, 20.99], [-7.68, 3.28, 21.01], [-7.66, 2.2, 22.55], [-9.22, 1.19, 22.45], [-9.19, 8.69, 23.8], [-7.64, 3.21, 24.15], [-7.69, 6.3, 7.44], [-0.0, 5.48, 7.2], [-0.0, 4.35, 8.67], [-7.69, 7.64, 8.71], [-7.69, 6.52, 10.28], [-0.0, 5.43, 10.26], [-0.0, 4.35, 11.8], [-7.69, 7.62, 11.8], [-7.69, 6.53, 13.33], [0.0, 5.44, 13.33], [-9.23, 4.35, 14.87], [-7.69, 7.61, 14.87], [-7.69, 6.53, 16.41], [-9.23, 5.44, 16.41], [-9.23, 4.35, 17.95], [-7.69, 7.61, 17.95], [-7.7, 6.52, 19.49], [-9.23, 5.43, 19.5], [-9.23, 4.34, 21.06], [-7.7, 7.6, 21.04], [-7.71, 6.48, 22.6], [-9.21, 5.38, 22.66], [-9.2, 4.26, 24.31], [-7.73, 7.62, 24.05], [-0.61, 3.26, 36.0], [-0.33, 5.97, 35.69], [-2.94, 5.65, 35.6], [-7.84, 4.27, 34.36], [-0.43, 5.84, 33.03], [-3.19, 5.62, 32.8], [-9.0, 2.48, 32.62], [-1.57, 4.01, 31.34], [-3.36, 5.56, 30.03], [-9.14, 2.44, 29.89], [-8.85, 5.09, 29.6], [-1.36, 6.69, 28.38], [-0.13, 2.49, 27.17], [-9.11, 5.06, 26.64], [-2.5, 4.85, 26.79], [-7.49, 1.56, 25.54], [-3.68, 0.36, 36.0], [-3.4, 3.07, 35.69], [-6.02, 2.75, 35.6], [-1.69, 1.37, 34.36], [-3.5, 2.93, 33.03], [-6.26, 2.72, 32.8], [-2.85, 8.28, 32.62], [-4.65, 1.11, 31.34], [-6.4, 2.62, 29.95], [-3.03, 8.23, 29.88], [-2.76, 2.24, 29.73], [-4.57, 3.81, 28.21], [-3.3, 8.11, 27.17], [-2.73, 2.14, 27.12], [-5.08, 2.2, 26.05], [-1.39, 0.46, 25.63], [-6.76, 6.16, 36.0], [-6.48, 0.17, 35.69], [-9.1, 8.55, 35.6], [-4.76, 7.17, 34.36], [-6.58, 0.03, 33.03], [-0.11, 8.52, 32.8], [-5.93, 5.38, 32.62], [-7.72, 6.91, 31.34], [-0.27, 8.49, 30.06], [-6.11, 5.32, 29.86], [-5.79, 7.99, 29.59], [-7.65, 0.77, 28.34], [-6.47, 5.34, 27.07], [-5.93, 8.11, 26.83], [-8.54, 7.59, 26.34], [-4.45, 6.09, 25.53]], "relaxed_positions_A": [[-4.62, 1.95, 7.44], [-6.15, 1.13, 7.2], [-6.15, 0.0, 8.67], [-4.62, 3.29, 8.71], [-4.62, 2.17, 10.28], [-6.15, 1.08, 10.26], [-6.15, 0.0, 11.8], [-4.62, 3.27, 11.8], [-4.61, 2.18, 13.33], [-6.15, 1.09, 13.33], [-6.15, 0.0, 14.87], [-4.61, 3.26, 14.87], [-4.61, 2.18, 16.41], [-6.15, 1.09, 16.41], [-6.15, 0.0, 17.95], [-4.61, 3.26, 17.95], [-4.61, 2.17, 19.49], [-6.15, 1.09, 19.49], [-6.15, 8.69, 21.03], [-4.61, 3.27, 21.03], [-4.62, 2.15, 22.56], [-6.14, 1.07, 22.57], [-6.19, 8.64, 24.1], [-4.62, 3.2, 24.08], [-4.62, 6.3, 7.44], [-6.15, 5.48, 7.2], [-6.15, 4.35, 8.67], [-4.62, 7.64, 8.71], [-4.62, 6.52, 10.28], [-6.15, 5.43, 10.26], [-6.15, 4.35, 11.8], [-4.62, 7.62, 11.8], [-4.61, 6.53, 13.33], [-6.15, 5.44, 13.33], [-6.15, 4.35, 14.87], [-4.61, 7.61, 14.87], [-4.61, 6.53, 16.41], [-6.15, 5.44, 16.41], [-6.15, 4.35, 17.95], [-4.61, 7.61, 17.95], [-4.61, 6.53, 19.48], [-6.15, 5.44, 19.48], [-6.14, 4.36, 21.02], [-4.61, 7.61, 21.01], [-4.6, 6.53, 22.55], [-6.14, 5.45, 22.56], [-6.06, 4.35, 24.09], [-4.59, 7.65, 24.07], [-1.54, 1.95, 7.44], [-3.08, 1.13, 7.2], [-3.08, 0.0, 8.67], [-1.54, 3.29, 8.71], [-1.54, 2.17, 10.28], [-3.08, 1.08, 10.26], [-3.08, 0.0, 11.8], [-1.54, 3.27, 11.8], [-1.54, 2.18, 13.33], [-3.08, 1.09, 13.33], [-3.08, 0.0, 14.87], [-1.54, 3.26, 14.87], [-1.54, 2.18, 16.41], [-3.08, 1.09, 16.41], [-3.08, 0.0, 17.95], [-1.54, 3.26, 17.95], [-1.53, 2.18, 19.49], [-3.07, 1.09, 19.49], [-3.06, 8.69, 21.01], [-1.54, 3.28, 21.02], [-1.54, 2.22, 22.59], [-3.07, 1.12, 22.53], [-3.03, 8.62, 23.93], [-1.55, 3.34, 24.07], [-1.54, 6.3, 7.44], [-3.08, 5.48, 7.2], [-3.08, 4.35, 8.67], [-1.54, 7.64, 8.71], [-1.54, 6.52, 10.28], [-3.08, 5.43, 10.26], [-3.08, 4.35, 11.8], [-1.54, 7.62, 11.8], [-1.54, 6.53, 13.33], [-3.08, 5.44, 13.33], [-3.08, 4.35, 14.87], [-1.54, 7.61, 14.87], [-1.54, 6.53, 16.41], [-3.08, 5.44, 16.41], [-3.08, 4.35, 17.95], [-1.54, 7.61, 17.95], [-1.53, 6.52, 19.5], [-3.07, 5.44, 19.48], [-3.07, 4.35, 21.02], [-1.52, 7.59, 21.05], [-1.51, 6.47, 22.64], [-3.08, 5.44, 22.57], [-3.14, 4.31, 24.09], [-1.47, 7.72, 23.98], [-7.69, 1.95, 7.44], [-0.0, 1.13, 7.2], [-0.0, 0.0, 8.67], [-7.69, 3.29, 8.71], [-7.69, 2.17, 10.28], [-0.0, 1.08, 10.26], [-0.0, 0.0, 11.8], [-7.69, 3.27, 11.8], [-7.69, 2.18, 13.33], [0.0, 1.09, 13.33], [-9.23, 0.0, 14.87], [-7.69, 3.26, 14.87], [-7.69, 2.18, 16.41], [-9.23, 1.09, 16.41], [-9.23, 0.0, 17.95], [-7.69, 3.26, 17.95], [-7.68, 2.18, 19.49], [-9.22, 1.09, 19.47], [0.01, 0.0, 21.0], [-7.67, 3.28, 21.02], [-7.64, 2.22, 22.57], [-9.2, 1.2, 22.46], [-9.17, 8.71, 23.82], [-7.62, 3.25, 24.16], [-7.69, 6.3, 7.44], [-0.0, 5.48, 7.2], [-0.0, 4.35, 8.67], [-7.69, 7.64, 8.71], [-7.69, 6.52, 10.28], [-0.0, 5.43, 10.26], [-0.0, 4.35, 11.8], [-7.69, 7.62, 11.8], [-7.69, 6.53, 13.33], [0.0, 5.44, 13.33], [-9.23, 4.35, 14.87], [-7.69, 7.61, 14.87], [-7.69, 6.53, 16.41], [-9.23, 5.44, 16.41], [-9.23, 4.35, 17.95], [-7.69, 7.61, 17.95], [-7.69, 6.52, 19.49], [-9.22, 5.43, 19.51], [-9.22, 4.34, 21.07], [-7.69, 7.6, 21.04], [-7.7, 6.49, 22.6], [-9.21, 5.39, 22.67], [-9.2, 4.27, 24.32], [-7.72, 7.63, 24.06], [-0.69, 3.27, 35.99], [-0.41, 5.98, 35.68], [-3.03, 5.66, 35.59], [-7.93, 4.28, 34.36], [-0.51, 5.85, 33.02], [-3.27, 5.63, 32.79], [-9.09, 2.49, 32.61], [-1.66, 4.02, 31.33], [-3.46, 5.56, 30.02], [-9.21, 2.44, 29.9], [-8.93, 5.1, 29.62], [-1.47, 6.66, 28.4], [-0.2, 2.52, 27.15], [-9.15, 5.08, 26.69], [-2.56, 4.83, 26.76], [-7.54, 1.59, 25.57], [-3.77, 0.37, 35.99], [-3.49, 3.08, 35.68], [-6.11, 2.76, 35.59], [-1.78, 1.38, 34.36], [-3.59, 2.95, 33.02], [-6.35, 2.73, 32.79], [-2.94, 8.29, 32.61], [-4.74, 1.12, 31.33], [-6.47, 2.61, 29.92], [-3.11, 8.24, 29.88], [-2.85, 2.25, 29.75], [-4.64, 3.81, 28.22], [-3.33, 8.11, 27.14], [-2.78, 2.11, 27.16], [-5.11, 2.21, 26.05], [-1.37, 0.47, 25.67], [-6.85, 6.17, 35.99], [-6.57, 0.18, 35.68], [-9.18, 8.56, 35.59], [-4.85, 7.18, 34.36], [-6.67, 0.05, 33.02], [-0.2, 8.53, 32.79], [-6.01, 5.39, 32.61], [-7.81, 6.92, 31.33], [-0.37, 8.48, 30.04], [-6.21, 5.31, 29.86], [-5.86, 7.98, 29.57], [-7.74, 0.77, 28.35], [-6.53, 5.33, 27.09], [-5.93, 8.22, 26.81], [-8.5, 7.56, 26.27], [-4.55, 6.11, 25.57]], "largest_force_eV_per_A": 0.027}, "notes_on_the_results": {"warnings": ["Alone, the slab of SiC has states deep in its gap, as a face that isn't fully reconstructed does. Its bare levels, the dipole and the work may therefore be far from a real surface's, and so may the line-up where the crystals hardly bond.", "The joined cell has rearranged, moving an atom of Pt in PtSn by 2.2 Å, and another search could end elsewhere."]}, "run_times": ["structure search with the learned potential PET-MAD and D3 (192 atoms): 940 s on 16 vCPUs (AMD EPYC).", "r²SCAN+rVV10 potentials and edges of a bulk crystal in our DFT code (2 atoms): 6 s on 16 vCPUs (Intel Xeon).", "HSE06 band edges of a bulk crystal in our DFT code (2 atoms): 8 s on 16 vCPUs (Intel Xeon).", "r²SCAN+rVV10 relaxation of a slab in our DFT code, 5 runs (48 to 192 atoms): 59 to 460 s each on 16 vCPUs (AMD EPYC, Intel Xeon).", "r²SCAN+rVV10 single point of a slab in our DFT code, 5 runs (48 to 192 atoms): 70 to 534 s each on 16 vCPUs (AMD EPYC, Intel Xeon)."]}